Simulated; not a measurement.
{"material": "P-4m2 InGaAs₂(100) [zincblende (110)] on P-3m1 ZrSe₂(0001)", "family": "junctions of semiconductors and insulators", "design": {"substrate": "ZrSe2", "film": "InGaAs2", "fit": 1}, "method": "One abrupt interface between two stoichiometric slabs in vacuum, at 0 K, with the film strained to the substrate. Indices are on the axes of each space group's standard setting. Each crystal was relaxed beforehand in r²SCAN+rVV10 in VASP. The learned potential PET-MAD ranked its faces and endings, and with D3 chose the arrangement, and but for magnetic metals and some other magnets set the film's thinning and inner displacements and each slab's far face, which DFT holds as they are. r²SCAN+rVV10 in our DFT code (PAW, 480 eV, dipole correction) relaxed up to 6 Å on each side of the interface, and the same atoms of each slab alone, for up to three pairs of endings. The values are those of the pair with the highest work of separation less the cost of its two cuts, which is the potential's less what the bare slabs gain in DFT. Band edges are those of the unstrained bulk crystals in HSE06, plus any spin–orbit shift from r²SCAN in VASP, lined up by the atoms' potentials in each slab's middle, and followed to the interface along any field there.", "check_against_measurements": {"summary": "The valence offsets were compared with published measurements on 103 pairs, whatever face was measured, and the conduction offsets on 40, many of them derived from measured gaps. They were 0.91 and 0.93 eV off (root mean square). Half of the valence offsets were within 0.38 eV, but 19 missed by over 1 eV, and the worst by 3.9 eV. Sorted afterwards, those with a face that is said to be made neutral by a partly filled plane, or with a warning of a field, did no better than predicting no change, and those with a gap of over 6 eV were about 1.2 eV off. The work and the dipole are unchecked. About a fifth of the library was added after this comparison: most of its magnets, ordered alloys and semimetals, every crystal of over 24 atoms, and those with Pr, Nd or a noble gas.", "properties": {"valence offset": {"bar": "missed, with a mean error in a change of 0.92 eV, against a bar of 0.35 and 1.76 for predicting no change", "least_change_taken_as_resolved": "0.95 eV"}, "conduction offset": {"bar": "missed, with a mean error in a change of 0.70 eV, against a bar of 0.35 and 1.42 for predicting no change", "least_change_taken_as_resolved": "0.95 eV"}}}, "warnings": ["Under this face, InGaAs₂'s ordered cell has planes with unlike shares of In and Ga, where a random alloy's are alike. So its bare levels and the values belong to this ordering and ending, and needn't be the alloy's.", "InGaAs₂ is a small ordered cell, which stands for a crystal whose mixed atoms are usually disordered. Its gap and band edges may differ from a random one's by a few tenths of an eV.", "Nothing tests how far the two crystals would react in time, or whether this interface could be grown. Other faces, endings or oxygen contents can give very different values."], "caution": "Some of these results are doubtful; see the notes after them.", "substrate": {"formula": "ZrSe2", "space_group": "P-3m1", "lattice_lengths_A": [3.796, 3.796, 6.192], "face": "(0001)", "cells_in_the_ending": 1, "outer_planes_before_relaxing": "Se, Zr at 1.6 Å", "on_the_relaxed_bare_face": "each element's outermost atom lies at a depth of 0.0 Å for Se and 1.6 Å for Zr", "hse06_gap_eV": 0.85, "r2scan_rvv10_gap_without_spin_orbit_coupling_eV": 0.6, "spin_orbit_coupling_included": true, "bare_ionisation_energy_eV": 5.94, "bare_electron_affinity_eV": 5.1}, "film": {"formula": "InGaAs2", "space_group": "P-4m2", "lattice_lengths_A": [4.129, 4.129, 5.929], "face": "(100)", "cells_in_the_ending": 1, "outer_planes_before_relaxing": "InAs, GaAs at 2.1 Å", "on_the_relaxed_bare_face": "each element's outermost atom lies at a depth of 0.0 Å for As, 0.7 Å for In and 2.1 Å for Ga", "note": "The lattice lengths are the unstrained crystal's, and the bare levels the strained film's.", "hse06_gap_eV": 0.56, "r2scan_rvv10_gap_without_spin_orbit_coupling_eV": 0.33, "spin_orbit_coupling_included": true, "bare_ionisation_energy_eV": 4.98, "bare_electron_affinity_eV": 4.42}, "fit": "5 cells of InGaAs₂(100) on 10 of ZrSe₂(0001), with [021] along [5-4-10], in 124.8 Å² and 240 atoms; the film is strained by +5.0% and −2.9% in the plane and −1.2% along its normal", "values": {"valence_offset_eV": 0.61, "conduction_offset_eV": 0.32, "work_of_separation_J_per_m2": 0.25, "shortest_distance_across_A": 3.18, "interface_dipole_eV": -0.36, "alignment": "staggered (type II), with the lower conduction edge in ZrSe₂ and the higher valence edge in InGaAs₂"}, "standard_errors": {"valence_offset_eV": 0.2, "conduction_offset_eV": 0.2, "interface_dipole_eV": 0.2}, "definitions": {"valence_offset_eV": "The film's valence edge less the substrate's.", "conduction_offset_eV": "The film's conduction edge less the substrate's.", "work_of_separation_J_per_m2": "The energy to part the interface into two relaxed slabs, with the film still strained.", "shortest_distance_across_A": "The shortest distance between an atom of the substrate and one of the film.", "interface_dipole_eV": "How far joining raises the film's levels against the substrate's, from where a common vacuum level puts them.", "standard_errors": "Rough allowances for tied endings, a field in a slab, charge in r²SCAN's bands or a semimetal's gap on the k-mesh. They aren't statistical, and leave out the method's own error."}, "search": ["the learned potential PET-MAD, with D3's dispersion, relaxed 32 placings of 2 pairs of endings, and has a work of separation of 0.27 J/m² for this one", "ZrSe₂ ends, before relaxing and in one cell of its face, in Se, Zr at 1.6 Å", "InGaAs₂ ends, before relaxing and in one cell of its face, in InAs, GaAs at 2.1 Å", "InGaAs₂'s indices are on its ordered cell's axes, and its (100) is the (110) face of its parent zincblende"], "other_endings": ["in the same DFT with InGaAs₂ ending in GaAs, InAs at 2.1 Å, which ranks 0.04 J/m² behind: valence offset +0.52 eV, conduction offset +0.24 eV, dipole −0.21 eV and work of separation 0.21 J/m², with a bare ionisation energy of 5.20 eV for InGaAs₂ and As–Se nearest across (its joined cell's furthest atom, of Ga, moved 0.66 Å)"], "bonding": "shortest distance across 3.18 Å (As–Se, the film's atom first); contacts within 1.17 times their covalent radii and 0.7 Å of both atoms' shortest: none", "structure": {"cell_A": [[-1.898, 9.862, 0.0], [-11.388, -6.575, 0.0], [0.0, 0.0, 60.48]], "symbols": "Se Zr Se Se Zr Se Se Zr Se Se Zr Se Se Zr Se Se Zr Se Se Zr Se Se Zr Se Se Zr Se Se Zr Se Se Zr Se Se Zr Se Se Zr Se Se Zr Se Se Zr Se Se Zr Se Se Zr Se Se Zr Se Se Zr Se Se Zr Se Se Zr Se Se Zr Se Se Zr Se Se Zr Se Se Zr Se Se Zr Se Se Zr Se Se Zr Se Se Zr Se Se Zr Se Se Zr Se Se Zr Se Se Zr Se Se Zr Se Se Zr Se Se Zr Se Se Zr Se Se Zr Se Se Zr Se Se Zr Se Ga As In As Ga As In As Ga As In As Ga As In As Ga As In As Ga As In As Ga As In As Ga As In As Ga As In As Ga As In As Ga As In As Ga As In As Ga As In As Ga As In As Ga As In As Ga As In As Ga As In As Ga As In As Ga As In As Ga As In As Ga As In As Ga As In As Ga As In As Ga As In As Ga As In As Ga As In As Ga As In As Ga As In As Ga As In As Ga As In As", "substrate_atoms": 120, "positions_from_the_learned_potential_A": [[-7.59, -2.19, 6.51], [-9.49, -3.3, 8.08], [-9.49, -1.09, 9.63], [-7.59, -2.19, 12.65], [-9.49, -3.29, 14.22], [-9.49, -1.1, 15.79], [-7.59, -2.19, 18.85], [-9.49, -3.29, 20.41], [-9.49, -1.1, 21.98], [-7.62, -2.19, 25.03], [-9.51, -3.29, 26.6], [-9.52, -1.09, 28.17], [-9.49, 1.1, 6.51], [-11.39, -0.01, 8.08], [-11.39, 2.19, 9.63], [-9.49, 1.1, 12.65], [-11.39, 0.0, 14.22], [-11.39, 2.19, 15.79], [-9.49, 1.1, 18.85], [-11.39, 0.0, 20.41], [-11.39, 2.19, 21.98], [-9.48, 1.11, 25.04], [-11.41, 0.01, 26.55], [-11.43, 2.21, 28.1], [-5.69, 7.67, 6.51], [-7.6, 6.57, 8.08], [-5.7, -1.09, 9.63], [-3.8, -2.19, 12.65], [-5.69, -3.29, 14.22], [-5.69, -1.1, 15.79], [-3.8, -2.19, 18.85], [-5.69, -3.29, 20.41], [-5.69, -1.1, 21.98], [-5.69, 7.66, 24.96], [-5.69, -3.28, 26.53], [-5.65, -1.1, 28.1], [-5.69, 1.1, 6.51], [-7.6, -0.01, 8.08], [-7.59, 2.19, 9.63], [-5.69, 1.1, 12.65], [-7.59, -0.0, 14.22], [-7.59, 2.19, 15.79], [-5.69, 1.1, 18.85], [-7.59, -0.0, 20.41], [-7.59, 2.19, 21.98], [-5.73, 1.07, 24.97], [-7.58, -0.0, 26.6], [-7.55, 2.2, 28.17], [-7.59, 4.38, 6.51], [-9.49, 3.28, 8.08], [-7.59, -4.38, 9.63], [-7.59, 4.38, 12.65], [-9.49, 3.29, 14.22], [-9.49, 5.48, 15.79], [-7.59, 4.38, 18.85], [-9.49, 3.29, 20.41], [-9.49, 5.48, 21.98], [-7.64, 4.38, 24.99], [-9.48, 3.28, 26.62], [-7.56, -4.36, 28.21], [-1.9, 1.1, 6.51], [-3.8, -0.01, 8.08], [-3.8, 2.19, 9.63], [-1.9, 1.1, 12.65], [-3.8, -0.0, 14.22], [-3.8, 2.19, 15.79], [-1.9, 1.1, 18.85], [-3.8, -0.0, 20.41], [-3.8, 2.19, 21.98], [-1.89, 1.1, 24.95], [-3.8, -0.02, 26.5], [-3.8, 2.18, 28.04], [-3.79, 4.38, 6.51], [-5.7, 3.28, 8.08], [-5.7, 5.48, 9.63], [-3.8, 4.38, 12.65], [-5.69, 3.29, 14.22], [-5.69, 5.48, 15.79], [-3.8, 4.38, 18.85], [-5.69, 3.29, 20.41], [-5.69, 5.48, 21.98], [-3.78, 4.38, 24.95], [-5.7, 3.28, 26.48], [-5.67, 5.46, 28.02], [-11.39, 4.38, 6.51], [-1.9, 9.85, 8.08], [-11.39, -4.38, 9.63], [-9.49, -5.48, 12.65], [0.0, 0.0, 14.22], [-11.39, -4.38, 15.79], [-9.49, -5.48, 18.85], [0.0, 0.0, 20.41], [-11.39, -4.38, 21.98], [-11.35, 4.4, 25.03], [-0.01, 0.02, 26.51], [-11.42, -4.38, 28.09], [-11.39, -2.19, 6.51], [-1.9, 3.28, 8.08], [-1.9, 5.48, 9.63], [-11.39, -2.19, 12.65], [-1.9, 3.29, 14.22], [-1.9, 5.48, 15.79], [-11.39, -2.19, 18.85], [-1.9, 3.29, 20.41], [-1.9, 5.48, 21.98], [-11.35, -2.18, 25.0], [-1.89, 3.29, 26.51], [-1.91, 5.48, 28.12], [-1.9, 7.67, 6.51], [-3.8, 6.57, 8.08], [-1.9, -1.09, 9.63], [-1.9, 7.67, 12.65], [-3.8, 6.57, 14.22], [-3.8, 8.77, 15.79], [-1.9, 7.67, 18.85], [-3.8, 6.57, 20.41], [-3.8, 8.77, 21.98], [-1.89, 7.68, 24.97], [-3.79, 6.57, 26.52], [-1.91, -1.09, 28.11], [-6.14, -0.06, 53.19], [-6.9, 2.11, 53.97], [-5.84, 3.23, 51.79], [-7.38, -1.42, 51.6], [-6.39, -0.34, 49.58], [-6.94, 2.06, 49.64], [-5.83, 3.25, 47.57], [-7.37, -1.4, 47.57], [-6.42, -0.35, 45.53], [-6.97, 2.05, 45.53], [-5.83, 3.25, 43.49], [-7.37, -1.4, 43.49], [-6.42, -0.35, 41.45], [-6.97, 2.05, 41.45], [-5.83, 3.25, 39.41], [-7.37, -1.4, 39.41], [-6.42, -0.35, 37.37], [-6.97, 2.05, 37.37], [-5.82, 3.25, 35.33], [-7.36, -1.38, 35.33], [-6.43, -0.38, 33.24], [-6.97, 2.03, 33.26], [-5.58, 3.54, 31.66], [-7.24, -1.24, 31.1], [-10.31, -4.67, 53.19], [-11.08, -2.49, 53.97], [-10.02, -1.37, 51.79], [-0.17, 0.56, 51.6], [-10.57, -4.95, 49.58], [-11.12, -2.54, 49.64], [-10.0, -1.35, 47.57], [-0.16, 0.57, 47.57], [-10.59, -4.95, 45.53], [-11.15, -2.55, 45.53], [-10.0, -1.35, 43.49], [-0.16, 0.57, 43.49], [-10.59, -4.95, 41.45], [-11.15, -2.55, 41.45], [-10.0, -1.35, 39.41], [-0.16, 0.57, 39.41], [-10.59, -4.95, 37.37], [-11.15, -2.55, 37.37], [-10.01, -1.36, 35.31], [-0.14, 0.59, 35.33], [-10.6, -4.98, 33.23], [-11.16, -2.57, 33.23], [-9.74, -1.08, 31.61], [-11.42, -5.91, 31.11], [-5.0, 7.17, 53.19], [-3.86, -0.52, 53.97], [-2.81, 0.6, 51.79], [-6.24, 5.82, 51.6], [-5.25, 6.89, 49.58], [-3.9, -0.57, 49.64], [-2.79, 0.62, 47.57], [-6.23, 5.83, 47.57], [-5.28, 6.89, 45.53], [-3.94, -0.58, 45.53], [-2.79, 0.62, 43.49], [-6.23, 5.83, 43.49], [-5.28, 6.89, 41.45], [-3.94, -0.58, 41.45], [-2.79, 0.62, 39.41], [-6.23, 5.83, 39.41], [-5.28, 6.89, 37.37], [-3.94, -0.58, 37.37], [-2.79, 0.62, 35.33], [-6.23, 5.84, 35.35], [-5.32, 6.86, 33.26], [-3.94, -0.59, 33.26], [-2.53, 0.9, 31.65], [-6.13, 5.99, 31.12], [-9.17, 2.57, 53.19], [-9.94, 4.74, 53.97], [-6.98, -4.0, 51.79], [-10.42, 1.21, 51.6], [-9.43, 2.29, 49.58], [-9.98, 4.69, 49.64], [-6.97, -3.98, 47.57], [-10.4, 1.23, 47.57], [-9.45, 2.28, 45.53], [-10.01, 4.68, 45.53], [-6.97, -3.98, 43.49], [-10.4, 1.23, 43.49], [-9.45, 2.28, 41.45], [-10.01, 4.68, 41.45], [-6.97, -3.98, 39.41], [-10.4, 1.23, 39.41], [-9.45, 2.28, 37.37], [-10.01, 4.68, 37.37], [-6.98, -3.98, 35.3], [-10.39, 1.25, 35.33], [-9.46, 2.26, 33.25], [-10.01, 4.67, 33.23], [-6.78, -3.73, 31.52], [-10.27, 1.37, 31.12], [-1.96, 4.54, 53.19], [-2.73, 6.71, 53.97], [-1.67, 7.83, 51.79], [-3.2, 3.19, 51.6], [-2.22, 4.26, 49.58], [-2.77, 6.67, 49.64], [-1.65, 7.85, 47.57], [-3.19, 3.2, 47.57], [-2.24, 4.26, 45.53], [-2.8, 6.65, 45.53], [-1.65, 7.85, 43.49], [-3.19, 3.2, 43.49], [-2.24, 4.26, 41.45], [-2.8, 6.65, 41.45], [-1.65, 7.85, 39.41], [-3.19, 3.2, 39.41], [-2.24, 4.26, 37.37], [-2.8, 6.65, 37.37], [-1.66, 7.86, 35.33], [-3.18, 3.22, 35.34], [-2.26, 4.23, 33.24], [-2.82, 6.62, 33.28], [-12.78, 1.52, 31.69], [-3.07, 3.35, 31.09]], "relaxed_positions_A": [[-7.59, -2.19, 6.51], [-9.49, -3.3, 8.08], [-9.49, -1.09, 9.63], [-7.59, -2.19, 12.65], [-9.49, -3.29, 14.22], [-9.49, -1.1, 15.79], [-7.59, -2.19, 18.85], [-9.49, -3.29, 20.41], [-9.49, -1.1, 21.98], [-7.61, -2.19, 25.03], [-9.5, -3.28, 26.6], [-9.51, -1.09, 28.17], [-9.49, 1.1, 6.51], [-11.39, -0.01, 8.08], [-11.39, 2.19, 9.63], [-9.49, 1.1, 12.65], [-11.39, 0.0, 14.22], [-11.39, 2.19, 15.79], [-9.49, 1.1, 18.85], [-11.39, 0.0, 20.41], [-11.39, 2.19, 21.98], [-9.47, 1.1, 25.04], [-11.4, 0.01, 26.56], [-11.42, 2.2, 28.11], [-5.69, 7.67, 6.51], [-7.6, 6.57, 8.08], [-5.7, -1.09, 9.63], [-3.8, -2.19, 12.65], [-5.69, -3.29, 14.22], [-5.69, -1.1, 15.79], [-3.8, -2.19, 18.85], [-5.69, -3.29, 20.41], [-5.69, -1.1, 21.98], [-5.69, 7.66, 24.96], [-5.68, -3.28, 26.55], [-5.66, -1.11, 28.11], [-5.69, 1.1, 6.51], [-7.6, -0.01, 8.08], [-7.59, 2.19, 9.63], [-5.69, 1.1, 12.65], [-7.59, 0.0, 14.22], [-7.59, 2.19, 15.79], [-5.69, 1.1, 18.85], [-7.59, 0.0, 20.41], [-7.59, 2.19, 21.98], [-5.72, 1.08, 24.97], [-7.58, -0.0, 26.59], [-7.56, 2.2, 28.17], [-7.59, 4.38, 6.51], [-9.49, 3.28, 8.08], [-7.59, -4.38, 9.63], [-7.59, 4.38, 12.65], [-9.49, 3.29, 14.22], [-9.49, 5.48, 15.79], [-7.59, 4.38, 18.85], [-9.49, 3.29, 20.41], [-9.49, 5.48, 21.98], [-7.63, 4.38, 24.99], [-9.49, 3.28, 26.61], [-7.57, -4.37, 28.2], [-1.9, 1.1, 6.51], [-3.8, -0.01, 8.08], [-3.8, 2.19, 9.63], [-1.9, 1.1, 12.65], [-3.8, 0.0, 14.22], [-3.8, 2.19, 15.79], [-1.9, 1.1, 18.85], [-3.8, 0.0, 20.41], [-3.8, 2.19, 21.98], [-1.89, 1.09, 24.96], [-3.8, -0.01, 26.51], [-3.8, 2.18, 28.06], [-3.79, 4.38, 6.51], [-5.7, 3.28, 8.08], [-5.7, 5.48, 9.63], [-3.8, 4.38, 12.65], [-5.69, 3.29, 14.22], [-5.69, 5.48, 15.79], [-3.8, 4.38, 18.85], [-5.69, 3.29, 20.41], [-5.69, 5.48, 21.98], [-3.78, 4.38, 24.95], [-5.69, 3.29, 26.51], [-5.67, 5.46, 28.05], [-11.39, 4.38, 6.51], [-1.9, 9.85, 8.08], [-11.39, -4.38, 9.63], [-9.49, -5.48, 12.65], [0.0, 0.0, 14.22], [-11.39, -4.38, 15.79], [-9.49, -5.48, 18.85], [0.0, 0.0, 20.41], [-11.39, -4.38, 21.98], [-11.36, 4.41, 25.03], [-0.0, 0.01, 26.52], [-11.42, -4.38, 28.1], [-11.39, -2.19, 6.51], [-1.9, 3.28, 8.08], [-1.9, 5.48, 9.63], [-11.39, -2.19, 12.65], [-1.9, 3.29, 14.22], [-1.9, 5.48, 15.79], [-11.39, -2.19, 18.85], [-1.9, 3.29, 20.41], [-1.9, 5.48, 21.98], [-11.36, -2.17, 25.0], [-1.89, 3.29, 26.52], [-1.91, 5.48, 28.12], [-1.9, 7.67, 6.51], [-3.8, 6.57, 8.08], [-1.9, -1.09, 9.63], [-1.9, 7.67, 12.65], [-3.8, 6.57, 14.22], [-3.8, 8.77, 15.79], [-1.9, 7.67, 18.85], [-3.8, 6.57, 20.41], [-3.8, 8.77, 21.98], [-1.89, 7.67, 24.97], [-3.79, 6.57, 26.52], [-1.9, -1.1, 28.11], [-6.13, -0.07, 53.2], [-6.89, 2.11, 53.97], [-5.84, 3.23, 51.8], [-7.37, -1.42, 51.61], [-6.38, -0.35, 49.59], [-6.93, 2.06, 49.65], [-5.82, 3.25, 47.58], [-7.36, -1.4, 47.58], [-6.41, -0.35, 45.54], [-6.97, 2.05, 45.54], [-5.82, 3.25, 43.5], [-7.36, -1.4, 43.5], [-6.41, -0.35, 41.46], [-6.97, 2.05, 41.46], [-5.82, 3.25, 39.41], [-7.36, -1.4, 39.42], [-6.41, -0.35, 37.37], [-6.97, 2.05, 37.37], [-5.83, 3.25, 35.33], [-7.36, -1.39, 35.34], [-6.43, -0.38, 33.26], [-6.98, 2.02, 33.27], [-5.58, 3.54, 31.69], [-7.25, -1.24, 31.12], [-10.3, -4.67, 53.2], [-11.07, -2.49, 53.97], [-10.01, -1.37, 51.8], [-0.16, 0.55, 51.61], [-10.56, -4.95, 49.59], [-11.11, -2.54, 49.65], [-9.99, -1.36, 47.58], [-0.15, 0.57, 47.58], [-10.58, -4.95, 45.54], [-11.14, -2.55, 45.54], [-9.99, -1.36, 43.5], [-0.15, 0.57, 43.5], [-10.58, -4.95, 41.46], [-11.14, -2.55, 41.46], [-9.99, -1.36, 39.41], [-0.15, 0.57, 39.42], [-10.58, -4.95, 37.37], [-11.14, -2.55, 37.37], [-10.01, -1.36, 35.32], [-0.14, 0.59, 35.34], [-10.6, -4.99, 33.25], [-11.16, -2.58, 33.25], [-9.75, -1.08, 31.66], [-11.42, -5.9, 31.13], [-4.99, 7.17, 53.2], [-3.86, -0.52, 53.97], [-2.8, 0.6, 51.8], [-6.23, 5.81, 51.61], [-5.24, 6.89, 49.59], [-3.9, -0.57, 49.65], [-2.78, 0.62, 47.58], [-6.22, 5.83, 47.58], [-5.27, 6.88, 45.54], [-3.93, -0.58, 45.54], [-2.78, 0.62, 43.5], [-6.22, 5.83, 43.5], [-5.27, 6.88, 41.46], [-3.93, -0.58, 41.46], [-2.78, 0.62, 39.41], [-6.22, 5.83, 39.42], [-5.27, 6.88, 37.37], [-3.93, -0.58, 37.37], [-2.79, 0.62, 35.34], [-6.23, 5.84, 35.36], [-5.31, 6.86, 33.29], [-3.94, -0.59, 33.27], [-2.54, 0.91, 31.68], [-6.13, 5.99, 31.15], [-9.16, 2.56, 53.2], [-9.93, 4.74, 53.97], [-6.98, -4.0, 51.8], [-10.41, 1.21, 51.61], [-9.42, 2.28, 49.59], [-9.97, 4.69, 49.65], [-6.96, -3.99, 47.58], [-10.4, 1.23, 47.58], [-9.44, 2.28, 45.54], [-10.0, 4.68, 45.54], [-6.96, -3.99, 43.5], [-10.4, 1.23, 43.5], [-9.44, 2.28, 41.46], [-10.0, 4.68, 41.46], [-6.96, -3.99, 39.41], [-10.4, 1.23, 39.42], [-9.44, 2.28, 37.37], [-10.0, 4.68, 37.37], [-6.98, -3.98, 35.32], [-10.39, 1.24, 35.34], [-9.46, 2.26, 33.27], [-10.02, 4.66, 33.25], [-6.77, -3.72, 31.58], [-10.27, 1.37, 31.13], [-1.95, 4.54, 53.2], [-2.72, 6.71, 53.97], [-1.66, 7.83, 51.8], [-3.2, 3.18, 51.61], [-2.21, 4.26, 49.59], [-2.76, 6.66, 49.65], [-1.64, 7.85, 47.58], [-3.18, 3.2, 47.58], [-2.23, 4.25, 45.54], [-2.79, 6.65, 45.54], [-1.64, 7.85, 43.5], [-3.18, 3.2, 43.5], [-2.23, 4.25, 41.46], [-2.79, 6.65, 41.46], [-1.64, 7.85, 39.41], [-3.18, 3.2, 39.42], [-2.23, 4.25, 37.37], [-2.79, 6.65, 37.37], [-1.65, 7.86, 35.34], [-3.18, 3.21, 35.35], [-2.26, 4.22, 33.27], [-2.82, 6.62, 33.29], [-12.78, 1.53, 31.71], [-3.07, 3.36, 31.13]], "largest_force_eV_per_A": 0.024}, "notes_on_the_results": {"warnings": ["In r²SCAN's narrower gaps the two crystals' bands overlap, so charge that passes between them may make the offsets too small."]}, "run_times": ["structure search with the learned potential PET-MAD and D3 (240 atoms): 308 s on 16 vCPUs (Intel Xeon).", "r²SCAN+rVV10 potentials and edges of a bulk crystal in our DFT code, 2 runs (3 to 4 atoms): 6 s each on 16 vCPUs (AMD EPYC).", "HSE06 band edges of a bulk crystal in our DFT code, 2 runs (3 to 4 atoms): 7 s each on 16 vCPUs (AMD EPYC).", "r²SCAN+rVV10 relaxation of a slab in our DFT code, 5 runs (120 to 240 atoms): 78 to 822 s each on 16 vCPUs (AMD EPYC, Intel Xeon).", "r²SCAN+rVV10 single point of a slab in our DFT code, 5 runs (120 to 240 atoms): 137 to 1,096 s each on 16 vCPUs (Intel Xeon)."]}